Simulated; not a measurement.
{"reaction": "SiCl(CH3)3 + SiHCl → CH3Si(CH3)2SiHCl2", "what": "Insertion in the gas: SiHCl inserts into the Si–Cl bond.", "about": "One reaction of two uncharged molecules in the gas. The first is a precursor for atomic layer or chemical vapour deposition, a fragment of one or the product of its earlier exchanges, and the other a co-reactant, etchant, by-product or radical that it may meet. Such reactions run where doses overlap, and are only analogues of those on a surface. The reaction was listed by rule, so the same pair may react faster in another way, and its molecules may never have been made. Each is taken as a monomer, though some, such as BH3 and many of Al's, dimerise. Formulas show which atoms are joined, and no multiple bonds.", "method": {"program": "PySCF 2.15.1, in Gaussian basis sets with density fitting. Elements beyond Kr have scalar-relativistic core potentials, and lighter ones no relativity.", "search": "The learned potential OrbMol-v2 searched each molecule's shapes, conformers and spins. It sought the path from random guesses with the bonds half made, and by drawing the free molecules together, and followed each saddle down on both sides. Isomers of one complex are taken to interconvert freely.", "structures": "The lowest few forms of each molecule and the lowest path's saddles were relaxed in ωB97X-D3(BJ), in def2-TZVP with def2-SVP on C and H. So were that path's intermediates, and the reactants' complex and the deepest one where the potential binds them by over 34 kJ/mol, in one whole spin. That functional also gave the harmonic vibrations (by finite differences), the dipoles, the Mayer bond orders and the Hirshfeld charges, whose free atoms are spherical, spin-restricted Hartree–Fock ones.", "energies": "Single points on those structures in def2-TZVPD, with no counterpoise correction. ωB97M-V is the main method, and each molecule has the spin that is lowest in it. Open shells are unrestricted, and so is a singlet saddle, pair's complex or molecule with a partly filled d shell, where ωB97X-D3(BJ) finds that lower. Those states were tested for stability only in that functional, from which the others start. The d⁰ molecules of Cr, Ru and Os were tested too, unless a doubt says otherwise, but are taken as open shells only where all four functionals prefer that by 8 kJ/mol or more, since exact exchange favours it. Other singlet molecules are restricted and untested. r²SCAN has no exact exchange, and usually puts barriers too low. Spin–orbit coupling is left out, but for the levels of free O, OH and halogen atoms, which are from separate first-order PBE0 runs in our DFT code.", "CCSD(T)": "On restricted Hartree–Fock orbitals with a frozen core, in def2-TZVPP, plus MP2's change on going to def2-QZVPP. It isn't extrapolated to a complete basis. Transition metals' outer s and p shells, and the d shells of Ga to Br and In to I, are correlated in these valence bases with no counterpoise correction, which overbinds their saddles and complexes (by up to 26 kJ/mol, or 39%, in a few tests in MP2).", "thermal_terms": "Ideal gases at 1 bar, of rigid rotors with unscaled harmonic vibrations, each in one conformer. The entropy of modes under about 100 cm⁻¹ is damped by Grimme's formula. All the methods share these terms.", "rates": "Transition-state theory from the free reactants over each saddle, with Eckart's tunnelling. That is in series with their meeting, as hard spheres 5 Å across, and with the products' parting, by detailed balance with such a meeting (or for a single product, with its falling apart at kT/h). They're forward rates, in the limit of high pressure, with any complex in a steady state. An error of 10 kJ/mol changes one eightfold at 300 °C. The shared entropies' error can be tenfold too, and isn't in the spread."}, "known_errors": ["Against measurements on small molecules, ωB97M-V missed three of our five marks. Its reaction enthalpies are off by 7 kJ/mol on average (8%) in 27 cases with no transition metal, which passed, and by 20 (24%) in 14 with one, which missed. Its 16 rates of abstraction are off threefold on average, which passed. Its 12 other rates are off twentyfold, and their changes between like cases by 106%, which missed. The worst are its only two of transition metals: Ti(NMe2)4 with NH3 is ten million times too slow, for no known reason, and Fe(CO)4 with H2, which changes spin, 20,000 times too fast. Its 20 activation energies are off by 7 kJ/mol (42%), which missed. In that order CCSD(T), which lacks that Ti case, is off by 6%, 16%, elevenfold, eightfold and 21%. Four more cases have no calculated rate. Nearly all the rates are of silanes and germanes, and none is of Mo, W, Ru, Rh or Ir, nor of an exchange between centres, a silylation, an addition to an oxo or a transfer of O.", "In 47 random cases with a rate, most of them small, a separate search from other random starts gave one over ten times higher in 1 (2%), by 300,000 times, and over ten times lower in 2.", "DFT refines only the potential's lowest saddle for a stage, unless that fails. "], "molecules": {"SiCl(CH3)3": {"spin": "singlet", "reacting_bonds": ["Si–Cl 2.08 Å, order 1.09"], "charges_e": ["Si +0.39"], "dipole_D": 2.32, "symmetry_number": 3}, "SiHCl": {"spin": "singlet", "dipole_D": 1.05, "symmetry_number": 1}, "CH3Si(CH3)2SiHCl2": {"spin": "singlet", "reacting_bonds": ["Si–Si 2.32 Å, order 0.89", "Si–Cl 2.06 Å, order 1.13"], "charges_e": ["Si +0.29", "Si +0.24"], "dipole_D": 2.87, "symmetry_number": 1}}, "the_parted_bond_in_the_product": "Si–Cl 3.56 Å, order 0.00", "reaction_enthalpy_at_298_K_kJ_mol": {"ωB97M-V": -161.3, "PW6B95-D3(BJ)": -174.2, "PBE0-D3(BJ)": -190.5, "r²SCAN-D4": -190.0, "CCSD(T)": -169.1, "range": "29.2 kJ/mol, 16% of their mean size", "signs": "agree"}, "of_which_zero_point_kJ_mol": 10.4, "reaction_entropy_at_298_K_J_mol_K": -159.9, "ωB97M-V_reaction_free_energy_at_1_bar_kJ_mol": {"100 °C": -100.8, "200 °C": -83.6, "300 °C": -66.5, "400 °C": -49.4}, "paths": [{"whole_spin": "singlet", "tries": 128, "path": "The lowest found. A lower one may exist.", "stages": [{"saddle_between": "the reactants' complex and the product, by descents on the potential, whose saddle is like this one", "imaginary_mode_cm-1": "250i", "enthalpy_over_the_free_reactants_at_298_K_kJ_mol": {"ωB97M-V": 18.0, "PW6B95-D3(BJ)": 4.0, "PBE0-D3(BJ)": -5.2, "r²SCAN-D4": -6.2, "CCSD(T)": 23.1, "range": "29.3 kJ/mol, 259% of their mean size", "signs": "differ"}, "of_which_zero_point_kJ_mol": 7.0, "entropy_at_298_K_J_mol_K": -169.6, "parting": ["Si–Cl 2.36 Å, order 0.58"], "forming": ["Si–Si 2.63 Å, order 0.53", "Si–Cl 2.29 Å, order 0.69"], "charge_on_the_first_reactants_atoms_e": 0.1, "structure_Å": "C 0.00 0.00 0.00; H 0.94 0.50 0.30; H -0.79 0.76 -0.06; H 0.15 -0.43 -1.00; Si -0.40 -1.32 1.28; C 0.99 -2.56 1.18; H 1.93 -2.05 0.92; H 1.11 -3.09 2.13; H 0.78 -3.30 0.40; C -0.72 -0.42 2.88; H -0.12 0.51 2.92; H -0.49 -1.05 3.74; H -1.78 -0.13 2.95; Cl -2.35 -1.87 0.07; Si -2.16 -3.15 1.95; H -2.59 -4.44 1.31; Cl -3.89 -2.60 2.98"}], "lowest_complexes_found": [{"what": "the reactants' complex", "enthalpy_over_the_free_reactants_at_298_K_kJ_mol": {"ωB97M-V": -33.7, "PW6B95-D3(BJ)": -38.4, "PBE0-D3(BJ)": -42.2, "r²SCAN-D4": -39.2, "range": "8.5 kJ/mol, 22% of their mean size", "signs": "agree"}, "entropy_at_298_K_J_mol_K": -148.4, "parting": ["Si–Cl 2.13 Å, order 0.88"], "forming": ["Si–Si 3.79 Å, order 0.03", "Si–Cl 2.55 Å, order 0.40"], "charge_on_the_first_reactants_atoms_e": 0.22}]}], "rates": {"°C": [100, 200, 300, 400], "log10_rate_constant_cm3_per_molecule_and_s": {"ωB97M-V": [-17.8, -17.2, -16.7, -16.4], "PW6B95-D3(BJ)": [-15.9, -15.7, -15.5, -15.3], "PBE0-D3(BJ)": [-14.6, -14.6, -14.6, -14.6], "r²SCAN-D4": [-14.5, -14.5, -14.5, -14.5], "CCSD(T)": [-18.6, -17.8, -17.2, -16.8], "range": [4.1, 3.3, 2.7, 2.3]}, "ωB97M-V_log10_chance_per_collision": [-8.4, -7.8, -7.4, -7.1], "ωB97M-V_limited_at_300_°C_by": "a saddle", "ωB97M-V_tunnelling_factor_at_the_highest_saddle": [1.0, 1.0, 1.0, 1.0]}, "doubts": ["A single product has to lose its energy in collisions, so at a reactor's low pressure the rate can be far lower, or the product may fall apart in another way."], "run_times": ["search over shapes, conformers and spins, with the learned potential OrbMol-v2, 3 runs (3 to 17 atoms): 14 to 32 s each on 4 vCPUs (AMD EPYC).", "ωB97X-D3(BJ) relaxations and vibrations, and single points in four functionals, in PySCF, 2 runs (14 to 17 atoms): 279 to 620 s each on 8 vCPUs (AMD EPYC, Intel Xeon).", "ωB97X-D3(BJ) relaxations and vibrations, and single points in four functionals, in PySCF (3 atoms): 33 s on 4 vCPUs (AMD EPYC).", "search for a reaction's path, with the learned potential OrbMol-v2, 2 runs (17 atoms): 378 to 390 s each on 16 vCPUs (AMD EPYC).", "ωB97X-D3(BJ) saddle search and vibrations, and single points in four functionals, in PySCF (17 atoms): 730 s on 8 vCPUs (AMD EPYC).", "ωB97X-D3(BJ) relaxation of a complex, its vibrations, and single points in four functionals, in PySCF (17 atoms): 857 s on 8 vCPUs (AMD EPYC).", "CCSD(T) in a triple-zeta basis, and MP2 in that and a quadruple-zeta one, in PySCF, 3 runs (14 to 17 atoms): 504 to 3,030 s each on 16 vCPUs (AMD EPYC).", "CCSD(T) in a triple-zeta basis, and MP2 in that and a quadruple-zeta one, in PySCF (3 atoms): 40 s on 4 vCPUs (AMD EPYC)."]}